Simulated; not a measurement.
{"title": "Ordered monolayers of R–COOH (R = undecyl) on bare Ag(111)", "method": "Plane-wave PAW DFT in VASP 6.6.1, at 0 K with no vibrations. rev-vdW-DF2 relaxed the structures, and r²SCAN+rVV10, optB88-vdW and BEEF-vdW are single points on those. The three vdW-DFs use VASP's recommended PAW datasets at 500 eV, and r²SCAN+rVV10 harder ones at 600 eV. The single points have real-space projectors, a dipole correction and on a metal a finer mesh of k-points than the relaxations. Smearing is Gaussian, of 0.15 eV on a metal and otherwise 0.03, and energies are extrapolated to none. At each density, rigid molecules with extended chains were packed from random starts, the learned potential PET-MAD-S with D3 relaxed and varied the best of those, and DFT relaxed the lowest few. The free molecule is the lowest of up to four conformers, with its chain extended.", "known_errors": "This kind of calculation missed our marks against measured monolayers, each of which was compared at its measured density, or else at the one with the lowest energy per molecule. For 33 layers the change of work function was off by 0.5 to 0.6 eV (69 to 87%, by the functional), mostly too negative, which is about as poor as guessing one value. Only 8 of those were measured from a clean face, and there rev-vdW-DF2 was off by 0.4 eV (56%). The tilts of 22 were off by 23° (109%), mostly too large. The thicknesses of 13 were off by 18%, and the densities of 18 by 19%, both mostly too small. The energies are unchecked. A second, harder search of 55 random layers found a packing over 0.1 eV lower for 3 of them, by up to 0.3 eV (16%). It moved their changes of work function, which depend strongly on the packing, by about 0.14 eV (12%) on average, and by up to 1.6 eV. Finer k-points moved 16 layers' energies by at most 0.02 eV (0.3% on average). The layer is a perfect crystal with at most three molecules in its cell, on a flat face. So small a cell can space the heads unevenly, which overstates a layer's crowding. A real layer has disordered chains, domains and pinholes, and may rebuild the face, as thiolates do on Cu, Ag and Au by binding adatoms. The search started from the stated form of the head, with acidic protons free to move, so another form may be lower. No barrier to forming the layer, or to its falling apart, was calculated. The energies leave out the entropy that a gas loses on binding, and any solvent, so they don't by themselves say which density forms. ", "face": {"name": "bare Ag(111)", "made": "The slab was cut from the bulk crystal, with 4 atomic layers. The lowest 2 are held at the bulk's places. It keeps the lattice constants of r²SCAN+rVV10, and was relaxed again in each layer's own cell."}, "molecule": {"formula": "C₁₂H₂₄O₂", "smiles": "OC(=O)CCCCCCCCCCC", "R": "undecyl"}, "equation": "R–COOH → RCOO* + ½ H₂", "notation": "* marks what is on the face, and a negative energy is downhill from the clean face and the gas. A tilt is from the face's normal, and the thickness runs from the clean face's highest atom to each molecule's highest, both other than H, and is averaged over the cell's molecules. The change of work function is that of the vacuum level over the face, against that under the slab.", "layers": [{"molecules_per_nm²": 5.56, "area_per_molecule_Å²": 18.0, "molecules_in_the_cell": 2, "k_points": "6×9", "energy_of_the_equation_per_molecule_eV": {"rev-vdW-DF2": -1.12, "r²SCAN+rVV10": -1.38, "optB88-vdW": -1.65, "BEEF-vdW": -0.52}, "energy_per_area_in_rev-vdW-DF2_eV_per_nm²": -6.2, "change_of_work_function_eV": {"rev-vdW-DF2": -0.27, "r²SCAN+rVV10": -0.16, "optB88-vdW": -0.22, "BEEF-vdW": 0.0}, "work_function_of_the_clean_slab_eV": {"rev-vdW-DF2": 4.77, "r²SCAN+rVV10": 4.53, "optB88-vdW": 4.79, "BEEF-vdW": 4.65}, "tilt_of_each_tail_degrees": [25, 26], "thickness_Å": 15.5, "gauche_bonds_within_the_cell's_tails": 0, "each_molecule's_bonds_to_the_face_Å": ["O–Ag 2.20, O–Ag 2.33", "O–Ag 2.22, O–Ag 2.36, O–Ag 2.51"], "packings_relaxed_with_the_potential": 80, "DFT's_other_packings_above_it_eV_per_molecule": [0.0, 0.03]}, {"molecules_per_nm²": 4.63, "area_per_molecule_Å²": 21.6, "molecules_in_the_cell": 1, "k_points": "10×10", "energy_of_the_equation_per_molecule_eV": {"rev-vdW-DF2": -1.05, "r²SCAN+rVV10": -1.29, "optB88-vdW": -1.56, "BEEF-vdW": -0.68}, "energy_per_area_in_rev-vdW-DF2_eV_per_nm²": -4.9, "change_of_work_function_eV": {"rev-vdW-DF2": -0.52, "r²SCAN+rVV10": -0.44, "optB88-vdW": -0.51, "BEEF-vdW": -0.28}, "work_function_of_the_clean_slab_eV": {"rev-vdW-DF2": 4.77, "r²SCAN+rVV10": 4.53, "optB88-vdW": 4.8, "BEEF-vdW": 4.65}, "tilt_of_each_tail_degrees": [37], "thickness_Å": 14.2, "gauche_bonds_within_the_cell's_tails": 0, "each_molecule's_bonds_to_the_face_Å": ["O–Ag 2.31, O–Ag 2.33, O–Ag 2.38"], "packings_relaxed_with_the_potential": 60, "DFT's_other_packings_above_it_eV_per_molecule": [0.0, 0.01]}, {"molecules_per_nm²": 3.97, "area_per_molecule_Å²": 25.2, "molecules_in_the_cell": 2, "k_points": "6×6", "energy_of_the_equation_per_molecule_eV": {"rev-vdW-DF2": -1.06, "r²SCAN+rVV10": -1.3, "optB88-vdW": -1.56, "BEEF-vdW": -0.56}, "energy_per_area_in_rev-vdW-DF2_eV_per_nm²": -4.2, "change_of_work_function_eV": {"rev-vdW-DF2": -0.09, "r²SCAN+rVV10": -0.02, "optB88-vdW": -0.06, "BEEF-vdW": 0.12}, "work_function_of_the_clean_slab_eV": {"rev-vdW-DF2": 4.78, "r²SCAN+rVV10": 4.53, "optB88-vdW": 4.79, "BEEF-vdW": 4.64}, "tilt_of_each_tail_degrees": [49, 50], "thickness_Å": 12.3, "gauche_bonds_within_the_cell's_tails": 0, "each_molecule's_bonds_to_the_face_Å": ["O–Ag 2.26, O–Ag 2.42, O–Ag 2.43", "O–Ag 2.19, O–Ag 2.31"], "packings_relaxed_with_the_potential": 80, "DFT's_other_packings_above_it_eV_per_molecule": [0.01, 0.02]}], "between_the_densities": {"molecules_per_nm²_with_the_lowest_energy_per_molecule": {"rev-vdW-DF2": 5.56, "r²SCAN+rVV10": 5.56, "optB88-vdW": 5.56, "BEEF-vdW": 4.63}, "one_density_is_within_0.05_eV_of_the_lowest_in_every_method": false, "energy_of_each_added_molecule_eV": {"from 3.97 to 4.63 per nm²": {"rev-vdW-DF2": -1.0, "r²SCAN+rVV10": -1.2, "optB88-vdW": -1.5, "BEEF-vdW": -1.4}, "from 4.63 to 5.56 per nm²": {"rev-vdW-DF2": -1.5, "r²SCAN+rVV10": -1.8, "optB88-vdW": -2.1, "BEEF-vdW": 0.3}}, "note": "An added molecule's energy is a small difference between two layers, which magnifies their errors several times."}, "structure_of_one_layer": {"molecules_per_nm²": 4.63, "cell_Å": [[-4.324, 2.496, 0.0], [0.0, -4.993, 0.0], [0.0, 0.0, 42.0]], "atoms_Å": ["Ag -1.44 -0.83 1.00 held", "Ag 0.00 -1.66 3.35 held", "Ag -2.89 0.02 5.73", "Ag -1.41 -0.81 8.05", "Ag -2.88 1.66 1.00 held", "Ag -1.44 0.83 3.35 held", "Ag -0.00 -0.01 5.74", "Ag -2.89 1.67 8.12", "Ag 0.00 -3.33 1.00 held", "Ag -2.88 -1.66 3.35 held", "Ag -1.44 -2.51 5.74", "Ag -0.03 -3.31 8.06", "O -2.75 -3.03 10.41", "C -2.76 -1.81 10.72", "O -2.91 -0.83 9.89", "C -2.54 -1.41 12.17", "C -1.19 -1.87 12.73", "C -0.96 -1.30 14.13", "C 0.37 -1.69 14.77", "C 0.57 -1.05 16.15", "C 1.89 -1.43 16.82", "C 2.09 -0.77 18.18", "C 3.40 -1.15 18.86", "C 3.61 -0.51 20.23", "C 4.93 -0.91 20.89", "C 5.13 -0.30 22.27", "H -3.36 -1.84 12.77", "H -2.62 -0.31 12.23", "H -0.38 -1.54 12.05", "H -1.15 -2.98 12.74", "H -1.02 -0.20 14.08", "H -1.79 -1.62 14.79", "H 0.43 -2.80 14.87", "H 1.20 -1.40 14.11", "H -0.27 -1.33 16.81", "H 0.51 0.05 16.05", "H 1.95 -2.53 16.93", "H 2.73 -1.15 16.15", "H 2.03 0.33 18.07", "H 1.24 -1.05 18.85", "H 4.25 -0.87 18.19", "H 3.46 -2.25 18.96", "H 2.77 -0.79 20.90", "H 3.57 0.59 20.14", "H 5.77 -0.63 20.22", "H 4.97 -2.02 20.97", "H 4.33 -0.60 22.96", "H 6.10 -0.60 22.71", "H 5.12 0.81 22.22"]}, "run_times": ["rev-vdW-DF2 relaxation of a molecule in VASP, with the learned potential PET-MAD-S choosing the steps, 2 runs (38 atoms): 547 to 549 s each on 32 vCPUs (AMD EPYC).", "single points of a molecule in VASP, in rev-vdW-DF2, optB88-vdW, BEEF-vdW (38 atoms): 533 s on 32 vCPUs (AMD EPYC).", "single points of a molecule in VASP, in r²SCAN+rVV10 (38 atoms): 637 s on 32 vCPUs (AMD EPYC).", "rev-vdW-DF2 relaxation of a molecule in VASP, with the learned potential PET-MAD-S choosing the steps (2 atoms): 160 s on 8 vCPUs (AMD EPYC).", "single points of a molecule in VASP, in rev-vdW-DF2, optB88-vdW, BEEF-vdW (2 atoms): 206 s on 8 vCPUs (AMD EPYC).", "single points of a molecule in VASP, in r²SCAN+rVV10 (2 atoms): 183 s on 8 vCPUs (AMD EPYC).", "search over packings with the learned potential PET-MAD-S and D3, 2 runs (94 to 102 atoms): 721 to 727 s each on 32 vCPUs (AMD EPYC).", "rev-vdW-DF2 relaxation in VASP, with the learned potential PET-MAD-S choosing the steps, 6 runs (94 to 102 atoms): 1,452 to 3,725 s each on 32 vCPUs (AMD EPYC).", "rev-vdW-DF2 relaxation in VASP, with the learned potential PET-MAD-S choosing the steps, 10 runs (12 to 49 atoms): 310 to 3,036 s each on 16 vCPUs (AMD EPYC, Intel Xeon).", "single points in VASP, in rev-vdW-DF2, optB88-vdW, BEEF-vdW, 3 runs (94 to 102 atoms): 1,514 to 2,826 s each on 32 vCPUs (AMD EPYC).", "single points in VASP, in r²SCAN+rVV10, 6 runs (12 to 102 atoms): 1,378 to 5,650 s each on 32 vCPUs (AMD EPYC, Intel Xeon).", "single points in VASP, in rev-vdW-DF2, with spin, 2 runs (94 to 102 atoms): 1,182 to 1,300 s each on 32 vCPUs (AMD EPYC, Intel Xeon).", "single points in VASP, in rev-vdW-DF2, optB88-vdW, BEEF-vdW, 5 runs (12 to 49 atoms): 1,354 to 2,822 s each on 16 vCPUs (AMD EPYC, Intel Xeon).", "search over packings with the learned potential PET-MAD-S and D3 (49 atoms): 229 s on 16 vCPUs (AMD EPYC).", "single points in VASP, in rev-vdW-DF2, with spin (49 atoms): 818 s on 16 vCPUs (AMD EPYC)."]}